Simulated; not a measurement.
{"reaction": "Ru(CH2CHCH2)2 + CH3OH → RuH(CH2CHCH2)2(CH3O)", "what": "Oxidative addition in the gas: the metal inserts into the O–H bond of CH3OH.", "abbreviations": {"CH2CHCH2": "allyl"}, "about": "One reaction of two uncharged molecules in the gas. The first is a precursor for atomic layer or chemical vapour deposition, a fragment of one or the product of its earlier exchanges, and the other a co-reactant, etchant, by-product or radical that it may meet. Such reactions run where doses overlap, and are only analogues of those on a surface. The reaction was listed by rule, so the same pair may react faster in another way, and its molecules may never have been made. Each is taken as a monomer, though some, such as BH3 and many of Al's, dimerise. Formulas show which atoms are joined, and no multiple bonds.", "method": {"program": "PySCF 2.15.1, in Gaussian basis sets with density fitting. Elements beyond Kr have scalar-relativistic core potentials, and lighter ones no relativity.", "search": "The learned potential OrbMol-v2 searched each molecule's shapes, conformers and spins. It sought the path from random guesses with the bonds half made, and by drawing the free molecules together, and followed each saddle down on both sides. Isomers of one complex are taken to interconvert freely.", "structures": "The lowest few forms of each molecule and the lowest path's saddles were relaxed in ωB97X-D3(BJ), in def2-TZVP with def2-SVP on C and H. So were that path's intermediates, and the reactants' complex and the deepest one where the potential binds them by over 34 kJ/mol, in one whole spin. That functional also gave the harmonic vibrations (by finite differences), the dipoles, the Mayer bond orders and the Hirshfeld charges, whose free atoms are spherical, spin-restricted Hartree–Fock ones.", "energies": "Single points on those structures in def2-TZVPD, with no counterpoise correction. ωB97M-V is the main method, and each molecule has the spin that is lowest in it. Open shells are unrestricted, and so is a singlet saddle, pair's complex or molecule with a partly filled d shell, where ωB97X-D3(BJ) finds that lower. Those states were tested for stability only in that functional, from which the others start. The d⁰ molecules of Cr, Ru and Os were tested too, unless a doubt says otherwise, but are taken as open shells only where all four functionals prefer that by 8 kJ/mol or more, since exact exchange favours it. Other singlet molecules are restricted and untested. r²SCAN has no exact exchange, and usually puts barriers too low. Spin–orbit coupling is left out, but for the levels of free O, OH and halogen atoms, which are from separate first-order PBE0 runs in our DFT code.", "thermal_terms": "Ideal gases at 1 bar, of rigid rotors with unscaled harmonic vibrations, each in one conformer. The entropy of modes under about 100 cm⁻¹ is damped by Grimme's formula. All the methods share these terms.", "rates": "Transition-state theory from the free reactants over each saddle, with Eckart's tunnelling. That is in series with their meeting, as hard spheres 5 Å across, and with the products' parting, by detailed balance with such a meeting (or for a single product, with its falling apart at kT/h). They're forward rates, in the limit of high pressure, with any complex in a steady state. An error of 10 kJ/mol changes one eightfold at 300 °C. The shared entropies' error can be tenfold too, and isn't in the spread."}, "known_errors": ["Against measurements on small molecules, ωB97M-V missed three of our five marks. Its reaction enthalpies are off by 7 kJ/mol on average (8%) in 27 cases with no transition metal, which passed, and by 20 (24%) in 14 with one, which missed. Its 16 rates of abstraction are off threefold on average, which passed. Its 12 other rates are off twentyfold, and their changes between like cases by 106%, which missed. The worst are its only two of transition metals: Ti(NMe2)4 with NH3 is ten million times too slow, for no known reason, and Fe(CO)4 with H2, which changes spin, 20,000 times too fast. Its 20 activation energies are off by 7 kJ/mol (42%), which missed. In that order CCSD(T), which lacks that Ti case, is off by 6%, 16%, elevenfold, eightfold and 21%. Four more cases have no calculated rate. Nearly all the rates are of silanes and germanes, and none is of Mo, W, Ru, Rh or Ir, nor of an exchange between centres, a silylation, an addition to an oxo or a transfer of O.", "In 47 random cases with a rate, most of them small, a separate search from other random starts gave one over ten times higher in 1 (2%), by 300,000 times, and over ten times lower in 2.", "DFT refines only the potential's lowest saddle for a stage, unless that fails. "], "molecules": {"Ru(CH2CHCH2)2": {"spin": "singlet", "other_spins_over_it_kJ_mol": {"triplet": {"ωB97M-V": 5.4, "PW6B95-D3(BJ)": 14.0, "PBE0-D3(BJ)": 3.5, "r²SCAN-D4": 4.9}}, "charges_e": ["Ru +0.36"], "dipole_D": 0.32, "symmetry_number": 2}, "CH3OH": {"spin": "singlet", "reacting_bonds": ["O–H 0.96 Å, order 0.98"], "charges_e": ["O -0.26"], "dipole_D": 1.78, "symmetry_number": 1}, "RuH(CH2CHCH2)2(CH3O)": {"spin": "singlet", "reacting_bonds": ["Ru–O 1.95 Å, order 0.73", "Ru–H 1.53 Å, order 0.93"], "charges_e": ["Ru +0.46"], "dipole_D": 2.55, "symmetry_number": 1}}, "the_parted_bond_in_the_product": "O–H 2.64 Å, order 0.04", "reaction_enthalpy_at_298_K_kJ_mol": {"ωB97M-V": -36.2, "PW6B95-D3(BJ)": -33.6, "PBE0-D3(BJ)": -38.9, "r²SCAN-D4": -73.1, "range": "39.5 kJ/mol, 87% of their mean size", "signs": "agree"}, "of_which_zero_point_kJ_mol": 6.1, "reaction_entropy_at_298_K_J_mol_K": -172.4, "ωB97M-V_reaction_free_energy_at_1_bar_kJ_mol": {"100 °C": 28.4, "200 °C": 46.1, "300 °C": 63.6, "400 °C": 81.0}, "paths": [{"whole_spin": "singlet", "tries": 208, "path": "The lowest found. A lower one may exist.", "stages": [{"saddle_between": "the reactants' complex and the product, by descents on the potential, whose saddle is like this one", "imaginary_mode_cm-1": "917i", "enthalpy_over_the_free_reactants_at_298_K_kJ_mol": {"ωB97M-V": 30.2, "PW6B95-D3(BJ)": 32.5, "PBE0-D3(BJ)": 24.5, "r²SCAN-D4": -0.5, "range": "33.0 kJ/mol, 151% of their mean size", "signs": "too near zero to tell"}, "of_which_zero_point_kJ_mol": -2.8, "entropy_at_298_K_J_mol_K": -166.4, "parting": ["O–H 1.53 Å, order 0.23"], "forming": ["Ru–O 2.10 Å, order 0.49", "Ru–H 1.56 Å, order 0.65"], "charge_on_the_first_reactants_atoms_e": 0.22, "structure_Å": "Ru 0.00 0.00 0.00; C -1.11 -1.88 -0.32; H -1.34 -2.21 -1.34; H -1.96 -1.69 0.35; C 0.16 -2.12 0.20; H 0.93 -2.60 -0.42; C 0.53 -1.44 1.41; H 1.58 -1.50 1.73; H -0.19 -1.39 2.23; C 1.03 1.88 -0.07; H 0.54 2.35 -0.94; H 1.19 2.55 0.78; C 1.95 0.82 -0.31; H 2.71 0.57 0.43; C 1.66 -0.07 -1.37; H 2.28 -0.96 -1.50; H 1.22 0.32 -2.29; C -2.30 1.65 0.83; H -1.65 2.53 1.00; H -2.61 1.67 -0.24; H -3.21 1.78 1.43; O -1.69 0.43 1.18; H -0.19 0.69 1.38"}], "lowest_complexes_found": [{"what": "the reactants' complex", "enthalpy_over_the_free_reactants_at_298_K_kJ_mol": {"ωB97M-V": -67.7, "PW6B95-D3(BJ)": -59.3, "PBE0-D3(BJ)": -61.1, "r²SCAN-D4": -67.5, "range": "8.4 kJ/mol, 13% of their mean size", "signs": "agree"}, "entropy_at_298_K_J_mol_K": -163.5, "parting": ["O–H 0.96 Å, order 0.95"], "forming": ["Ru–O 2.21 Å, order 0.22", "Ru–H 2.69 Å, order 0.00"], "charge_on_the_first_reactants_atoms_e": -0.17}]}], "rates": {"°C": [100, 200, 300, 400], "log10_rate_constant_cm3_per_molecule_and_s": {"ωB97M-V": [-19.1, -18.2, -17.6, -17.1], "PW6B95-D3(BJ)": [-19.5, -18.5, -17.8, -17.2], "PBE0-D3(BJ)": [-18.4, -17.6, -17.0, -16.6], "r²SCAN-D4": [-15.1, -15.0, -14.9, -14.8], "range": [4.4, 3.5, 2.9, 2.4]}, "ωB97M-V_log10_chance_per_collision": [-9.8, -8.9, -8.3, -7.8], "ωB97M-V_limited_at_300_°C_by": "a saddle", "ωB97M-V_tunnelling_factor_at_the_highest_saddle": [1.8, 1.4, 1.3, 1.2]}, "doubts": ["A single product has to lose its energy in collisions, so at a reactor's low pressure the rate can be far lower, or the product may fall apart in another way."], "run_times": ["search over shapes, conformers and spins, with the learned potential OrbMol-v2, 3 runs (6 to 23 atoms): 12 to 248 s each on 4 vCPUs (AMD EPYC).", "ωB97X-D3(BJ) relaxations and vibrations, and single points in four functionals, in PySCF (17 atoms): 1,658 s on 8 vCPUs (Intel Xeon).", "ωB97X-D3(BJ) relaxations and vibrations, and single points in four functionals, in PySCF (6 atoms): 31 s on 4 vCPUs (AMD EPYC).", "ωB97X-D3(BJ) relaxations and vibrations, and single points in four functionals, in PySCF (23 atoms): 2,929 s on 16 vCPUs (AMD EPYC).", "search for a reaction's path, with the learned potential OrbMol-v2, 2 runs (23 atoms): 579 to 657 s each on 16 vCPUs (AMD EPYC, Intel Xeon).", "ωB97X-D3(BJ) saddle search and vibrations, and single points in four functionals, in PySCF (23 atoms): 1,918 s on 8 vCPUs (AMD EPYC).", "ωB97X-D3(BJ) relaxation of a complex, its vibrations, and single points in four functionals, in PySCF (23 atoms): 1,918 s on 8 vCPUs (AMD EPYC)."]}